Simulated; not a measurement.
{"formula": "La3PtGa5O14", "space_group": "P321", "property": "phonon spectrum", "method": {"name": "harmonic phonons by finite displacements in r²SCAN", "program": "Our DFT code for the forces and phonopy 4.13 for the interpolation, with our own scripts for the force constants and sums", "known_error": "In our tests of r²SCAN, 11 of 136 crystals with a measured structure had an imaginary mode, and in 7 crystals whose lowest mode was at 20i to 73i cm⁻¹, VASP's lay within 9 cm⁻¹ of it."}, "notes": ["The LO–TO splitting is from Born charges and ε∞ found by perturbation theory in our DFT code with r²SCAN.", "The zone's boundary is listed only where a wave doubles the cell.", "A negative frequency is an imaginary one.", "Wavevectors q are in the reciprocal axes of the conventional cell.", "The values leave out spin–orbit coupling.", "The remaining notes are on the crystal's structure and ground state.", "In our tests on compounds of Rh, Ir, Pd, Pt or Au with oxygen or a halogen, the gap in r²SCAN was typically 30 to 50% narrower than HSE06's, which may itself be too wide.", "With spin–orbit coupling a gap in r²SCAN is usually too narrow, so it needn't be nearer the real one than the gap without."], "caution": "Some of these results are doubtful; see the notes after them.", "values": {"has_imaginary_modes": true, "most_imaginary_frequency_cm-1": -16, "most_imaginary_at": "q = (1/8, 1/8, 0)", "highest_frequency_cm-1": 765, "optical_frequencies_at_gamma_cm-1": [-14, 81, 81, 88, 89, 89, 105, 105, 110, 110, 110, 134, 134, 143, 172, 172, 173, 179, 179, 188, 204, 210, 228, 230, 230, 237, 237, 249, 249, 255, 284, 284, 296, 296, 308, 308, 317, 324, 358, 358, 461, 464, 464, 477, 477, 500, 500, 503, 507, 556, 556, 560, 633, 633, 649, 655, 655, 655, 658, 703, 714, 714, 728, 728, 748, 763], "frequencies_at_zone_boundary_cm-1": {"M": [46, 48, 52, 59, 63, 71, 76, 94, 98, 108, 116, 116, 129, 134, 136, 139, 147, 148, 159, 172, 178, 187, 191, 194, 220, 221, 227, 235, 235, 239, 250, 253, 265, 275, 277, 290, 308, 311, 313, 324, 332, 353, 391, 457, 471, 475, 483, 484, 495, 504, 505, 510, 557, 563, 574, 635, 641, 643, 654, 657, 669, 694, 699, 708, 721, 728, 740, 756, 757], "A": [62, 62, 76, 76, 86, 90, 90, 100, 104, 107, 107, 108, 108, 129, 129, 130, 160, 160, 165, 172, 172, 181, 184, 200, 201, 223, 223, 235, 235, 240, 243, 243, 248, 251, 286, 286, 303, 303, 311, 311, 347, 347, 348, 464, 476, 476, 487, 487, 505, 508, 508, 529, 530, 530, 571, 644, 644, 648, 654, 654, 680, 694, 696, 696, 726, 726, 733, 755, 765], "L": [63, 66, 76, 85, 86, 93, 95, 96, 104, 106, 108, 113, 127, 131, 135, 140, 151, 155, 156, 160, 179, 191, 194, 197, 198, 211, 212, 221, 223, 246, 247, 259, 262, 266, 275, 295, 297, 308, 313, 319, 332, 336, 360, 464, 469, 478, 481, 490, 498, 504, 515, 515, 539, 553, 568, 634, 642, 650, 653, 665, 669, 688, 688, 718, 723, 728, 739, 751, 751]}, "dispersion_cm-1": {"(ζ, 0, 0)": {"ζ = 0": [-14, 0, 0, 0, 81, 84, 88, 89, 103, 105, 105, 109, 110, 122, 134, 139, 143, 172, 172, 173, 179, 184, 188, 204, 210, 228, 230, 234, 237, 248, 249, 255, 257, 284, 289, 296, 297, 308, 317, 324, 332, 358, 392, 461, 464, 474, 477, 479, 500, 503, 507, 514, 556, 560, 577, 633, 637, 649, 655, 655, 658, 703, 704, 714, 720, 728, 734, 748, 763], "ζ = 1/8*": [-15, 12, 18, 30, 78, 82, 89, 91, 97, 102, 107, 115, 116, 124, 134, 139, 142, 168, 172, 174, 180, 181, 187, 203, 211, 229, 230, 234, 235, 245, 248, 257, 259, 283, 288, 294, 297, 309, 318, 322, 333, 357, 391, 460, 464, 475, 478, 480, 499, 503, 506, 514, 556, 560, 577, 633, 637, 649, 653, 658, 658, 700, 705, 713, 720, 728, 735, 749, 762], "ζ = 1/4*": [11, 28, 32, 57, 72, 78, 83, 92, 97, 100, 111, 119, 122, 130, 135, 139, 142, 161, 170, 173, 179, 183, 184, 201, 214, 228, 230, 232, 235, 242, 248, 257, 264, 277, 285, 292, 298, 311, 319, 321, 335, 354, 391, 458, 467, 476, 480, 481, 498, 504, 506, 512, 557, 560, 576, 634, 637, 648, 653, 658, 663, 697, 704, 710, 721, 728, 737, 751, 761], "ζ = 1/2": [46, 48, 52, 59, 63, 71, 76, 94, 98, 108, 116, 116, 129, 134, 136, 139, 147, 148, 159, 172, 178, 187, 191, 194, 220, 221, 227, 235, 235, 239, 250, 253, 265, 275, 277, 290, 308, 311, 313, 324, 332, 353, 391, 457, 471, 475, 483, 484, 495, 504, 505, 510, 557, 563, 574, 635, 641, 643, 654, 657, 669, 694, 699, 708, 721, 728, 740, 756, 757]}, "(ζ, ζ, 0)": {"ζ = 0": [-14, 0, 0, 0, 81, 84, 88, 89, 103, 105, 105, 109, 110, 122, 134, 139, 143, 172, 172, 173, 179, 184, 188, 204, 210, 228, 230, 234, 237, 248, 249, 255, 257, 284, 289, 296, 297, 308, 317, 324, 332, 358, 392, 461, 464, 474, 477, 479, 500, 503, 507, 514, 556, 560, 577, 633, 637, 649, 655, 655, 658, 703, 704, 714, 720, 728, 734, 748, 763], "ζ = 1/12*": [-16, 16, 21, 35, 77, 81, 89, 92, 95, 104, 104, 117, 117, 124, 134, 139, 142, 168, 171, 175, 180, 180, 186, 203, 211, 230, 230, 234, 234, 244, 248, 258, 258, 283, 287, 294, 297, 309, 318, 321, 334, 356, 391, 460, 465, 475, 478, 480, 499, 503, 506, 514, 556, 560, 577, 633, 637, 649, 653, 658, 659, 700, 705, 712, 721, 728, 735, 749, 762], "ζ = 1/3*": [33, 33, 54, 67, 69, 69, 93, 98, 98, 111, 111, 116, 128, 134, 134, 141, 146, 146, 169, 170, 170, 187, 187, 192, 220, 220, 232, 232, 237, 242, 254, 254, 264, 267, 267, 291, 313, 313, 314, 323, 343, 343, 392, 456, 473, 473, 484, 484, 494, 505, 505, 508, 561, 567, 567, 640, 640, 640, 656, 656, 673, 693, 699, 699, 726, 726, 742, 756, 756], "ζ = 1/2": [46, 48, 52, 59, 63, 71, 76, 94, 98, 108, 116, 116, 129, 134, 136, 139, 147, 148, 159, 172, 178, 187, 191, 194, 220, 221, 227, 235, 235, 239, 250, 253, 265, 275, 277, 290, 308, 311, 313, 324, 332, 353, 391, 457, 471, 475, 483, 484, 495, 504, 505, 510, 557, 563, 574, 635, 641, 643, 654, 657, 669, 694, 699, 708, 721, 728, 740, 756, 757]}, "(0, 0, ζ)": {"ζ = 0": [0, 0, 0, 58, 81, 81, 89, 89, 98, 105, 105, 109, 109, 110, 134, 134, 146, 172, 172, 173, 179, 179, 196, 208, 210, 228, 230, 230, 237, 237, 249, 249, 258, 284, 284, 296, 296, 308, 308, 323, 324, 358, 358, 464, 464, 473, 477, 477, 500, 500, 507, 552, 556, 556, 560, 633, 633, 650, 655, 655, 658, 703, 714, 714, 728, 728, 734, 759, 763], "ζ = 1/4*": [39, 43, 66, 69, 87, 92, 97, 99, 100, 102, 103, 108, 115, 116, 135, 138, 138, 154, 164, 164, 177, 183, 191, 199, 214, 224, 226, 229, 236, 243, 244, 257, 258, 278, 280, 280, 292, 302, 307, 322, 344, 348, 354, 464, 466, 470, 481, 498, 500, 501, 519, 524, 534, 550, 571, 636, 640, 648, 655, 656, 669, 699, 699, 710, 727, 729, 734, 758, 763], "ζ = 1/2": [62, 62, 76, 76, 86, 90, 90, 100, 104, 107, 107, 108, 108, 129, 129, 130, 160, 160, 165, 172, 172, 181, 184, 200, 201, 223, 223, 235, 235, 240, 243, 243, 248, 251, 286, 286, 303, 303, 311, 311, 347, 347, 348, 464, 476, 476, 487, 487, 505, 508, 508, 529, 530, 530, 571, 644, 644, 648, 654, 654, 680, 694, 696, 696, 726, 726, 733, 755, 765]}}, "density_of_states": {"bin_width_cm-1": 40, "percent_of_modes": [1, 6, 11, 9, 8, 8, 8, 6, 5, 1, 0, 5, 8, 3, 2, 2, 7, 5, 7, 0], "percent_imaginary": "<0.1"}, "mean_frequency_cm-1": null, "zero_point_energy_meV_per_atom": null, "vibrational_entropy_J_per_K_mol_atoms": null, "isochoric_heat_capacity_J_per_K_mol_atoms": null}, "structure": {"cell": {"a": 8.234, "c": 5.187}, "sites": [["La", "3e", 0.422, 0, 0], ["Pt", "1a", 0, 0, 0], ["Ga", "2d", "1/3", "2/3", 0.4696], ["Ga", "3f", 0.7567, 0, 0.5], ["O", "2d", "1/3", "2/3", 0.8179], ["O", "6g", 0.0833, 0.2217, 0.7605], ["O", "6g", 0.1472, 0.6893, 0.3044]], "relaxed_in": "r²SCAN", "starting_structure": "a guess, made by putting other elements into another crystal's structure, and relaxing or resizing it with learned potentials"}, "ground_state": {"method": "r²SCAN", "program": "our DFT code", "energy_above_hull_meV_per_atom": 0, "magnetic_order": "none"}, "notes_on_the_results": {"notes": ["The force constants are from frozen waves at 4 distinct wavevectors, on a superlattice that is at least 10 Å across. One more wave was calculated, where the interpolation was imaginary.", "There are imaginary modes at 2 of the 5 wavevectors that were calculated. The lowest calculated mode is 16i cm⁻¹ at q = (1/8, 1/8, 0). It has 54% of its kinetic energy on O, 19% on Ga and 18% on La. O moves furthest. So the crystal would probably distort at 0 K, unless zero-point motion prevents it. Heat can make such a structure stable, which harmonic phonons can't show.", "The optical frequencies at Γ are without the shift of the longitudinal modes, which takes none above the highest.", "The sums over the modes don't count as values, since they need every mode to be real. With every imaginary mode taken as a real one of the same size, the sums over the zone give a mean frequency of 347 cm⁻¹, a zero-point energy of 64.5 meV per atom, and at 298 K an entropy of 21.9 and a heat capacity of 19.2 J/(K·mol of atoms). The lowest gap in the spectrum runs from 392 to 456 cm⁻¹.", "The dispersion's lines are in the reciprocal axes of the conventional cell, and run from Γ up to the wave that doubles the primitive cell. A point with * is interpolated, which is least sure for the lowest branches, and can make a real mode imaginary. At ζ = 0 the longitudinal modes have their shift for that direction. Here the interpolation may well make the lowest modes too soft."]}, "run_times": {"this_property": ["Our DFT code, r²SCAN single point, 2 runs (23 atoms): 22 s (72 k-points) and 49 s (80 k-points) on 4 vCPUs (AMD EPYC).", "Our DFT code, r²SCAN single point, 146 runs: from 15 s (23 atoms, 72 k-points) to 5.7 min (184 atoms, 10 k-points) on 16 vCPUs, summing to 2.6 h.", "Our DFT code, r²SCAN DFPT permittivity and Born charges with their ground state (23 atoms, 72 k-points, further k-points of its own for the field's response): 17 s on 16 vCPUs (AMD EPYC).", "phonopy, phonon spectrum and thermal properties from given force constants (23 atoms): 6 s on 4 vCPUs (AMD EPYC).", "phonopy, phonon density of states from given force constants (23 atoms): 3 s on 4 vCPUs (AMD EPYC).", "phonopy, phonon dispersion from given force constants (23 atoms): 2 s on 4 vCPUs (AMD EPYC).", "Together these used 42 vCPU-hours."]}}